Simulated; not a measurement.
{"formula": "SrRh2InSi", "space_group": "P4/nmm", "property": "orbital make-up of the electronic states", "method": {"name": "r²SCAN, with Löwdin's projections of the states", "program": "our DFT code", "known_error": "In our tests on 61 crystals, our DFT code and VASP agreed within 0.05 eV on a centre and 1 point on a share nine times in ten, but another choice of orbitals often changes a share by 10 to 60% of itself, and typically moves a centre by 0.1 eV, or by 0.3 for an early metal's d and 0.7 for a metal's p."}, "notes": ["Our DFT code projects the states on free atoms' orbitals, made orthogonal by Löwdin's method, and our own script averages over energy, so counts and shares are approximate.", "A shell's centre is the mean energy of the middle 80% of its filled states, over all its element's atoms, and its marks are the means around their 10% and 90% points. Its count includes its share of the bonds, so a formally empty shell has one too.", "Energies are from the Fermi level, and states are counted down to −12 eV, or −17 for In 5s, In 5p and Si 3p. A shell may have gaps between its marks, so its centre is a mean and needn't be a level. Weight in a distant band can pull a mark far out, and the centre too.", "Densities of states are of both spins, and are converged to about 5%, except beside narrow peaks and in dips. Those at the Fermi level are averaged over about 0.1 eV, so beside a steep edge they take in its tail.", "The rest of the states lies in shells that aren't named, such as most elements' outer s, or in no orbital, as between the atoms. Most metals' empty p shells aren't projected on, so their neighbours' counts and shares take in part of that weight.", "The empty d shell of Sr is projected on for the shares, and not for the counts.", "The d shell of Sr is wide enough to take in part of the neighbours' states, so its weight at the Fermi level can be too high.", "These states are calculated without spin–orbit coupling, which would split In 5p."], "values": {"filled_shells": {"Rh 4d": {"electrons_per_atom": 8.6, "centre_eV": -2.67, "lower_mark_eV": -4.6, "upper_mark_eV": -1.4}, "In 5s": {"electrons_per_atom": 1.2, "centre_eV": -6.04, "lower_mark_eV": -8.5, "upper_mark_eV": -1.9}, "In 5p": {"electrons_per_atom": 2.1, "centre_eV": -3.26, "lower_mark_eV": -7.0, "upper_mark_eV": -0.7}, "Si 3p": {"electrons_per_atom": 2.8, "centre_eV": -3.68, "lower_mark_eV": -5.2, "upper_mark_eV": -1.0}}, "states_at_the_fermi_level_per_eV_per_atom": 0.39, "mean_states_per_eV_per_atom_in_ranges_from_the_fermi_level": {"−1.5 to 0 eV": 0.44, "−0.3 to 0 eV": 0.35, "0 to 0.3 eV": 0.43, "0 to 1.5 eV": 0.52}, "shares_at_the_fermi_level_percent": {"Rh 4d": 38, "In 5p": 22, "Si 3p": 14, "Sr 4d": 12, "In 5s": 4, "the rest": 10}, "states_at_the_fermi_level_per_eV_per_atom_of_its_element": {"Sr 4d": 0.24, "Rh 4d": 0.37, "In 5s": 0.074, "In 5p": 0.43, "Si 3p": 0.27}}, "structure": {"origin_choice": 2, "cell": {"a": 4.284, "c": 10.577}, "sites": [["Sr", "2c", 0.25, 0.25, 0.237], ["Rh", "2a", 0.75, 0.25, 0], ["Rh", "2c", 0.25, 0.25, 0.6648], ["In", "2b", 0.75, 0.25, 0.5], ["Si", "2c", 0.25, 0.25, 0.8903]], "relaxed_in": "r²SCAN", "starting_structure": "a guess, made by putting other elements into another crystal's structure, and relaxing or resizing it with learned potentials"}, "ground_state": {"method": "r²SCAN", "program": "our DFT code", "energy_above_hull_meV_per_atom": 14, "magnetic_order": "none"}, "notes_on_the_results": {"notes": ["Within 1.5 eV of the Fermi level the density of states, per eV and atom and averaged over about 0.1 eV, is highest (0.88) at the lower end of that range. Within 1.5 eV of the Fermi level it is lowest (0.29) at −0.40 eV."]}, "run_times": {"this_property": ["Our DFT code, r²SCAN single point with density of states, 2 runs (10 atoms, 256 k-points, 1,575-point k-mesh for the density of states): 16 s each on 16 vCPUs (AMD EPYC).", "Of these, the runs added for the analysis of the shells (methods run: r²SCAN) used 4.3 vCPU-minutes.", "Of these, the runs added for the analysis of the Fermi level (methods run: r²SCAN) used 4.3 vCPU-minutes.", "A calculation may also rest on runs that weren't added for it."]}}